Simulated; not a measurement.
{"formula": "Ba2Ni2Ag", "space_group": "Immm", "property": "Bader charges", "method": {"name": "r²SCAN, with Bader's analysis of the density", "program": "our DFT code", "known_error": "In our tests on over 100 crystals, our DFT code's and VASP's mean charges of an element differed by 0.01 e in the median, and by about 0.3 e at most, in perchlorates, where our DFT code's match a calculation with all the electrons."}, "notes": ["A Bader charge is not an oxidation state: in a salt it's usually smaller, and in an alloy it also counts how the atoms share the space.", "Our own script averages the atoms' charges, and gives any maximum of the density on a bond between two like atoms of a non-metal or metalloid to those atoms.", "Electrons between the atoms, as in an electride, count as an atom's unless the density has a maximum there."], "structure": {"cell": {"a": 4.706, "b": 5.578, "c": 9.46}, "sites": [["Ba", "4i", 0, 0, 0.3076], ["Ni", "4g", 0, 0.2183, 0], ["Ag", "2b", 0, 0.5, 0.5]], "relaxed_in": "r²SCAN", "starting_structure": "a guess, made by putting other elements into a structure that a learned potential had relaxed, and scaling its cell"}, "values": {"mean_charges_e": {"Ba": 1.06, "Ni": -0.71, "Ag": -0.7}, "mean_basin_volumes_Å3": {"Ba": 27.5, "Ni": 21.7, "Ag": 25.7}}, "ground_state": {"method": "r²SCAN", "program": "our DFT code", "energy_above_hull_meV_per_atom": 166, "magnetic_order": "none"}, "run_times": {"this_property": ["Our DFT code, r²SCAN single point with Bader charges (5 atoms, 784 k-points): 22 s on 4 vCPUs (AMD EPYC)."]}}